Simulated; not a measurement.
{"material": "I4/mmm NbGa₃(101) on Pnnm CaBr₂(010)", "family": "metals on semiconductors and insulators", "design": {"substrate": "CaBr2", "film": "NbGa3", "fit": 1}, "method": "One abrupt interface between two stoichiometric slabs in vacuum, at 0 K, with the film strained to the substrate. Indices are on the axes of each space group's standard setting. Each crystal was relaxed beforehand in r²SCAN+rVV10 in VASP. The learned potential PET-MAD ranked its faces and endings, and with D3 chose the arrangement, and but for magnetic metals and some other magnets set the film's thinning and inner displacements and each slab's far face, which DFT holds as they are. r²SCAN+rVV10 in our DFT code (PAW, 480 eV, dipole correction) relaxed up to 6 Å on each side of the interface, and the same atoms of each slab alone, for up to three pairs of endings. The values are those of the pair with the highest work of separation less the cost of its two cuts, which is the potential's less what the bare slabs gain in DFT. Band edges are those of the unstrained bulk crystals in HSE06, plus any spin–orbit shift from r²SCAN in VASP, lined up by the atoms' potentials in each slab's middle, and followed to the interface along any field there.", "check_against_measurements": {"summary": "The barriers were compared with published measurements on 249 pairs, whatever face was measured and with a pair's two barriers related by its measured gap, and were 0.45 eV off for electrons and 0.53 for holes (root mean square), with the largest misses on wide gaps. Their differences between two substrates under one metal beat predicting none, though for electrons only narrowly without the gaps of over 5 eV, but those between two metals on one substrate didn't: they were 0.44 eV off against 0.38, though 70% of those measured at 0.2 eV or more had the right sign. The works were compared with those of 62 pairs, mostly from liquid drops on ceramics or glass and then raised by 28% (the median by which the solid metals' calculated surface energies exceed their liquids' measured surface tensions), and were 0.76 J/m² too high on average, most of all on nitrides, SiC and diamond, and their differences were worse than predicting none (1.04 against 0.54 J/m²). The dipole is unchecked. Where two metals' barriers were calculated to differ by 0.65 eV or more, the measured difference was typically a third of that, so a ranking of metals is the calculation's, and may not hold in real contacts. The 25 electron barriers that were calculated at 0.6 eV or less, with 1.5 eV or more for holes, were 0.5 eV too low on average. About a fifth of the library was added after this comparison: most of its magnets, ordered alloys and semimetals, every crystal of over 24 atoms, and those with Pr, Nd or a noble gas. Eleven electron barriers with those metals, seven of them Cr's, were then 0.77 eV off, or 0.43 without Cr on BN, which was 2.2 eV too low. Three more were stopped unfinished.", "properties": {"electron barrier": {"bar": "missed, with an error in a change of substrate of 0.63 eV, against a bar of 0.40 and 1.31 for predicting no change", "least_change_taken_as_resolved": "0.65 eV"}, "hole barrier": {"bar": "missed, with an error in a change of substrate of 0.80 eV, against a bar of 0.40 and 1.71 for predicting no change", "least_change_taken_as_resolved": "0.8 eV"}}, "failed": {"a barrier's change between two metals on one substrate": "an error of 0.44 eV, against a bar of 0.40 and 0.38 for predicting no change", "work of separation": "an error in a change of 1.04 J/m², against a bar of 0.45 and 0.54 for predicting no change"}}, "known_limit": "Against measurements of liquid metals on crystals with a gap, this method's works of separation did worse than predicting no change. They are those of ideal, clean faces, and can be many times the measured ones, above all on diamond, SiC and nitrides.", "warnings": ["Nothing tests how far the two crystals would react in time, or whether this interface could be grown. Other faces, endings or oxygen contents can give very different values."], "caution": "Some of these results are doubtful; see the notes after them.", "substrate": {"formula": "CaBr2", "space_group": "Pnnm", "lattice_lengths_A": [6.596, 6.896, 4.333], "face": "(010)", "cells_in_the_ending": 1, "outer_planes_before_relaxing": "Br, Ca at 1.2 Å, Br at 2.4 Å", "on_the_relaxed_bare_face": "each element's outermost atom lies at a depth of 0.0 Å for Br and 1.3 Å for Ca", "hse06_gap_eV": 5.89, "r2scan_rvv10_gap_without_spin_orbit_coupling_eV": 5.06, "spin_orbit_coupling_included": true, "bare_ionisation_energy_eV": 8.03, "bare_electron_affinity_eV": 2.15}, "film": {"formula": "NbGa3", "space_group": "I4/mmm", "lattice_lengths_A": [3.779, 3.779, 8.69], "face": "(101)", "cells_in_the_ending": 1, "outer_planes_before_relaxing": "Ga, Nb at 0.9 Å, Ga at 1.7 Å, Ga at 2.6 Å", "on_the_relaxed_bare_face": "each element's outermost atom lies at a depth of 0.0 Å for Ga and 0.9 Å for Nb", "note": "The lattice lengths are the unstrained crystal's, and the bare levels the strained film's.", "bare_work_function_eV": 4.5}, "fit": "6 cells of NbGa₃(101) on 4 of CaBr₂(010), with [010] along [101], in 114.3 Å² and 168 atoms; the film is strained by +4.9% and +1.4% in the plane and −2.1% along its normal", "values": {"electron_barrier_eV": 2.62, "hole_barrier_eV": 3.26, "work_of_separation_J_per_m2": 0.62, "shortest_distance_across_A": 2.61, "interface_dipole_eV": -0.28}, "standard_errors": {}, "definitions": {"electron_barrier_eV": "The substrate's conduction edge less the Fermi level.", "hole_barrier_eV": "The Fermi level less the substrate's valence edge.", "work_of_separation_J_per_m2": "The energy to part the interface into two relaxed slabs, with the film still strained.", "shortest_distance_across_A": "The shortest distance between an atom of the substrate and one of the film.", "interface_dipole_eV": "How far joining raises the film's levels against the substrate's, from where a common vacuum level puts them."}, "search": ["the learned potential PET-MAD, with D3's dispersion, relaxed 32 placings of 2 pairs of endings, and has a work of separation of 0.69 J/m² for this one", "CaBr₂ ends, before relaxing and in one cell of its face, in Br, Ca at 1.2 Å, Br at 2.4 Å", "NbGa₃ ends, before relaxing and in one cell of its face, in Ga, Nb at 0.9 Å, Ga at 1.7 Å, Ga at 2.6 Å"], "other_endings": ["in the same DFT with NbGa₃ ending in Ga, Ga at 0.9 Å, Nb at 1.7 Å, Ga at 2.6 Å, which ranks 0.40 J/m² behind: electron barrier 2.64 eV, hole barrier 3.25 eV, dipole −0.42 eV and work of separation 0.24 J/m², with a bare work function of 4.37 eV for NbGa₃ and Ga–Br nearest across (its joined cell's furthest atom, of Br, moved 0.66 Å)"], "bonding": "shortest distance across 2.61 Å (Ga–Br, the film's atom first); contacts within 1.17 times their covalent radii and 0.7 Å of both atoms' shortest: Ga–Br 2.6 per nm² at 2.61–2.77 Å, Nb–Br 3.5 per nm² at 2.75–2.82 Å, Ga–Ca 3.5 per nm² at 2.95–3.19 Å, Nb–Ca 1.7 per nm² at 3.67–3.69 Å", "structure": {"cell_A": [[4.333, 6.596, 0.0], [-12.999, 6.596, 0.0], [0.0, 0.0, 48.0]], "symbols": "Br Ca Br Br Ca Br Br Ca Br Br Ca Br Br Ca Br Br Ca Br Br Ca Br Br Ca Br Br Ca Br Br Ca Br Br Ca Br Br Ca Br Br Ca Br Br Ca Br Br Ca Br Br Ca Br Br Ca Br Br Ca Br Br Ca Br Br Ca Br Br Ca Br Br Ca Br Br Ca Br Br Ca Br Ga Ga Nb Ga Ga Ga Nb Ga Ga Ga Nb Ga Ga Ga Nb Ga Ga Ga Nb Ga Ga Ga Nb Ga Ga Ga Nb Ga Ga Ga Nb Ga Ga Ga Nb Ga Ga Ga Nb Ga Ga Ga Nb Ga Ga Ga Nb Ga Ga Ga Nb Ga Ga Ga Nb Ga Ga Ga Nb Ga Ga Ga Nb Ga Ga Ga Nb Ga Ga Ga Nb Ga Ga Ga Nb Ga Ga Ga Nb Ga Ga Ga Nb Ga Ga Ga Nb Ga Ga Ga Nb Ga Ga Ga Nb Ga", "substrate_atoms": 72, "positions_from_the_learned_potential_A": [[-8.66, 11.15, 7.25], [-6.49, 9.94, 8.56], [-8.66, 8.19, 9.52], [-6.5, 11.57, 10.89], [-8.66, 6.59, 11.91], [-6.5, 8.08, 13.11], [-8.67, 11.38, 14.16], [-6.5, 9.89, 15.35], [-8.67, 8.41, 16.55], [-6.5, 11.71, 17.6], [-8.67, 6.6, 18.8], [-6.5, 8.08, 20.0], [-8.67, 11.38, 21.05], [-6.55, 9.84, 22.16], [-8.72, 8.21, 23.3], [-6.64, 11.49, 24.52], [-8.55, 6.13, 25.4], [-6.78, 8.1, 26.42], [-8.66, 4.56, 7.25], [-6.49, 3.35, 8.56], [-4.33, 8.19, 9.52], [-6.5, 4.98, 10.89], [-4.33, 6.59, 11.91], [-2.17, 8.08, 13.11], [-8.67, 4.78, 14.16], [-6.5, 3.3, 15.35], [-4.33, 8.41, 16.55], [-6.5, 5.11, 17.6], [-4.33, 6.6, 18.8], [-2.17, 8.08, 20.0], [-8.67, 4.78, 21.05], [-6.45, 3.32, 22.16], [-4.3, 8.42, 23.25], [-6.07, 5.22, 24.33], [-4.17, 7.02, 25.69], [-3.79, 9.99, 26.6], [0.01, 4.56, 7.25], [2.17, 3.35, 8.56], [0.0, 1.6, 9.52], [2.17, 4.98, 10.89], [-8.66, 13.19, 11.91], [-10.83, 8.08, 13.11], [-0.0, 4.78, 14.16], [-10.83, 9.89, 15.35], [0.0, 1.81, 16.55], [2.17, 5.11, 17.6], [0.0, 0.0, 18.8], [-10.83, 8.08, 20.0], [-0.0, 4.78, 21.05], [2.14, 3.27, 22.27], [-0.05, 1.82, 23.58], [2.13, 5.14, 24.6], [-8.62, 13.05, 25.82], [-10.71, 8.15, 26.49], [-4.33, 4.56, 7.25], [-2.16, 3.35, 8.56], [0.0, 8.19, 9.52], [-2.16, 4.98, 10.89], [0.0, 6.59, 11.91], [-2.17, 1.49, 13.11], [-4.33, 4.78, 14.16], [-2.17, 3.3, 15.35], [0.0, 8.41, 16.55], [-2.17, 5.11, 17.6], [0.0, 6.6, 18.8], [-2.17, 1.49, 20.0], [-4.33, 4.78, 21.05], [-2.17, 3.32, 22.27], [-0.02, 8.35, 23.37], [-2.12, 5.42, 24.44], [0.03, 6.73, 25.83], [-2.75, 2.49, 26.53], [-2.47, 6.83, 40.75], [-2.77, 9.4, 40.18], [-5.36, 8.83, 39.21], [-3.08, 7.28, 38.26], [-3.67, 10.07, 37.51], [-1.36, 8.47, 36.64], [-4.12, 8.0, 35.78], [-1.82, 6.41, 34.92], [-2.41, 9.21, 34.08], [-5.17, 8.71, 33.21], [-2.87, 7.16, 32.41], [-3.49, 9.94, 31.48], [-1.21, 8.38, 30.67], [-3.95, 8.0, 29.61], [-6.7, 7.38, 29.05], [-1.72, 8.68, 28.0], [2.58, 5.73, 40.75], [-2.04, 1.71, 40.18], [-0.31, 7.74, 39.21], [1.97, 6.18, 38.26], [-2.95, 2.38, 37.51], [-0.64, 0.78, 36.64], [0.94, 6.9, 35.78], [3.24, 5.31, 34.92], [-1.68, 1.52, 34.08], [-0.11, 7.62, 33.22], [2.18, 6.05, 32.42], [-2.74, 2.26, 31.5], [-0.4, 0.69, 30.78], [1.08, 6.87, 29.68], [-1.69, 6.26, 29.03], [-1.24, 1.23, 28.3], [-5.36, 11.23, 40.75], [-9.99, 7.21, 40.18], [-12.58, 6.64, 39.21], [-5.97, 11.67, 38.26], [-10.89, 7.88, 37.51], [-8.58, 6.28, 36.64], [-11.34, 5.8, 35.78], [-4.7, 10.8, 34.92], [-9.63, 7.01, 34.08], [-12.37, 6.54, 33.24], [-5.77, 11.54, 32.42], [-10.61, 7.85, 31.51], [-8.23, 6.08, 30.83], [-11.22, 5.85, 29.9], [3.38, 5.25, 29.08], [-9.34, 6.83, 28.51], [-4.64, 3.54, 40.75], [-4.93, 6.11, 40.18], [-7.53, 5.54, 39.21], [-5.25, 3.98, 38.26], [-5.84, 6.78, 37.51], [-3.52, 5.18, 36.64], [-6.29, 4.7, 35.78], [-3.98, 3.11, 34.92], [-4.57, 5.91, 34.08], [-7.3, 5.4, 33.25], [-5.05, 3.82, 32.41], [-5.55, 6.66, 31.44], [-3.33, 5.06, 30.77], [-6.23, 4.44, 29.59], [-4.66, 10.79, 29.05], [-4.38, 5.7, 28.39], [0.41, 2.44, 40.75], [0.12, 5.01, 40.18], [-2.47, 4.44, 39.21], [-0.2, 2.88, 38.26], [-0.78, 5.68, 37.51], [1.53, 4.08, 36.64], [-1.23, 3.6, 35.78], [1.07, 2.01, 34.92], [0.48, 4.82, 34.08], [-2.27, 4.32, 33.23], [0.01, 2.76, 32.43], [-0.56, 5.57, 31.49], [1.68, 4.01, 30.73], [-1.09, 3.47, 29.69], [-3.79, 3.05, 29.05], [0.67, 4.71, 28.24], [-7.53, 7.93, 40.75], [-7.82, 10.5, 40.18], [-10.42, 9.93, 39.21], [-8.14, 8.38, 38.26], [-8.73, 11.17, 37.51], [-6.41, 9.57, 36.64], [-9.18, 9.1, 35.78], [-6.87, 7.51, 34.92], [-7.46, 10.31, 34.08], [-10.22, 9.83, 33.25], [-7.93, 8.26, 32.41], [-8.52, 11.06, 31.53], [-6.31, 9.49, 30.64], [-8.97, 9.1, 29.66], [1.27, 1.98, 29.07], [-7.31, 10.64, 28.13]], "relaxed_positions_A": [[-8.66, 11.15, 7.25], [-6.49, 9.94, 8.56], [-8.66, 8.19, 9.52], [-6.5, 11.57, 10.89], [-8.66, 6.59, 11.91], [-6.5, 8.08, 13.11], [-8.67, 11.38, 14.16], [-6.5, 9.89, 15.35], [-8.67, 8.41, 16.55], [-6.5, 11.71, 17.6], [-8.67, 6.6, 18.8], [-6.5, 8.08, 20.0], [-8.67, 11.38, 21.05], [-6.56, 9.84, 22.18], [-8.72, 8.22, 23.32], [-6.61, 11.53, 24.48], [-8.56, 6.13, 25.5], [-6.8, 8.14, 26.44], [-8.66, 4.56, 7.25], [-6.49, 3.35, 8.56], [-4.33, 8.19, 9.52], [-6.5, 4.98, 10.89], [-4.33, 6.59, 11.91], [-2.17, 8.08, 13.11], [-8.67, 4.78, 14.16], [-6.5, 3.3, 15.35], [-4.33, 8.41, 16.55], [-6.5, 5.11, 17.6], [-4.33, 6.6, 18.8], [-2.17, 8.08, 20.0], [-8.67, 4.78, 21.05], [-6.46, 3.33, 22.19], [-4.31, 8.41, 23.24], [-6.12, 5.21, 24.34], [-4.26, 7.03, 25.69], [-3.78, 9.94, 26.63], [0.01, 4.56, 7.25], [2.17, 3.35, 8.56], [0.0, 1.6, 9.52], [2.17, 4.98, 10.89], [-8.66, 13.19, 11.91], [-10.83, 8.08, 13.11], [0.0, 4.78, 14.16], [-10.83, 9.89, 15.35], [0.0, 1.81, 16.55], [2.17, 5.11, 17.6], [0.0, 0.0, 18.8], [-10.83, 8.08, 20.0], [0.0, 4.78, 21.05], [2.14, 3.26, 22.29], [-0.07, 1.81, 23.56], [2.11, 5.15, 24.54], [-8.64, 13.01, 25.81], [-10.77, 8.14, 26.51], [-4.33, 4.56, 7.25], [-2.16, 3.35, 8.56], [0.0, 8.19, 9.52], [-2.16, 4.98, 10.89], [0.0, 6.59, 11.91], [-2.17, 1.49, 13.11], [-4.33, 4.78, 14.16], [-2.17, 3.3, 15.35], [0.0, 8.41, 16.55], [-2.17, 5.11, 17.6], [0.0, 6.6, 18.8], [-2.17, 1.49, 20.0], [-4.33, 4.78, 21.05], [-2.17, 3.34, 22.31], [-0.02, 8.35, 23.37], [-2.17, 5.41, 24.46], [0.0, 6.7, 25.83], [-2.77, 2.46, 26.55], [-2.43, 6.81, 40.79], [-2.72, 9.39, 40.22], [-5.32, 8.82, 39.24], [-3.04, 7.26, 38.3], [-3.63, 10.05, 37.55], [-1.31, 8.45, 36.68], [-4.08, 7.98, 35.82], [-1.77, 6.39, 34.96], [-2.36, 9.19, 34.12], [-5.14, 8.7, 33.2], [-2.84, 7.13, 32.43], [-3.42, 9.93, 31.51], [-1.2, 8.4, 30.71], [-3.95, 7.99, 29.67], [-6.7, 7.34, 29.07], [-1.79, 8.73, 28.05], [2.62, 5.71, 40.79], [-2.0, 1.69, 40.22], [-0.26, 7.72, 39.24], [2.02, 6.16, 38.3], [-2.91, 2.36, 37.55], [-0.59, 0.76, 36.68], [0.98, 6.88, 35.82], [3.28, 5.29, 34.96], [-1.64, 1.5, 34.12], [-0.07, 7.6, 33.23], [2.22, 6.03, 32.44], [-2.68, 2.27, 31.55], [-0.4, 0.71, 30.8], [1.08, 6.89, 29.76], [-1.66, 6.28, 29.09], [-1.26, 1.25, 28.31], [-5.32, 11.21, 40.79], [-9.94, 7.19, 40.22], [-12.54, 6.62, 39.24], [-5.93, 11.65, 38.3], [-10.85, 7.86, 37.55], [-8.53, 6.26, 36.68], [-11.3, 5.78, 35.82], [-4.66, 10.78, 34.96], [-9.58, 6.99, 34.12], [-12.33, 6.51, 33.26], [-5.73, 11.51, 32.43], [-10.56, 7.84, 31.55], [-8.25, 6.1, 30.84], [-11.22, 5.85, 29.96], [3.37, 5.26, 29.15], [-9.36, 6.83, 28.51], [-4.6, 3.52, 40.79], [-4.89, 6.09, 40.22], [-7.48, 5.52, 39.24], [-5.21, 3.96, 38.3], [-5.79, 6.76, 37.55], [-3.48, 5.16, 36.68], [-6.24, 4.68, 35.82], [-3.94, 3.09, 34.96], [-4.53, 5.9, 34.12], [-7.27, 5.39, 33.26], [-5.01, 3.82, 32.45], [-5.55, 6.63, 31.48], [-3.36, 5.07, 30.74], [-6.2, 4.51, 29.52], [-4.65, 10.8, 29.1], [-4.31, 5.75, 28.35], [0.46, 2.42, 40.79], [0.17, 4.99, 40.22], [-2.43, 4.42, 39.24], [-0.15, 2.86, 38.3], [-0.74, 5.66, 37.55], [1.58, 4.06, 36.68], [-1.19, 3.58, 35.82], [1.12, 1.99, 34.96], [0.53, 4.8, 34.12], [-2.24, 4.32, 33.25], [0.05, 2.76, 32.46], [-0.54, 5.54, 31.53], [1.65, 4.03, 30.72], [-1.08, 3.52, 29.65], [-3.78, 3.03, 29.11], [0.7, 4.78, 28.21], [-7.49, 7.91, 40.79], [-7.78, 10.48, 40.22], [-10.37, 9.91, 39.24], [-8.1, 8.36, 38.3], [-8.68, 11.15, 37.55], [-6.37, 9.55, 36.68], [-9.13, 9.08, 35.82], [-6.83, 7.49, 34.96], [-7.42, 10.29, 34.12], [-10.19, 9.83, 33.27], [-7.89, 8.25, 32.43], [-8.5, 11.02, 31.55], [-6.36, 9.51, 30.58], [-8.98, 9.12, 29.61], [1.28, 1.96, 29.14], [-7.29, 10.73, 28.11]], "largest_force_eV_per_A": 0.038}, "notes_on_the_results": {"warnings": ["The joined cell has rearranged, moving an atom of Br in CaBr₂ by 2.5 Å, and another search could end elsewhere.", "The crystals have begun to react or mix, and the values include that. These atoms have lost at least half of their shortest bonds to their own crystal, and are bonded to the other: 1 Br of CaBr₂ (from Ca to Ga)."]}, "run_times": ["structure search with the learned potential PET-MAD and D3 (168 atoms): 248 s on 16 vCPUs (AMD EPYC).", "r²SCAN+rVV10 potentials and edges of a bulk crystal in our DFT code (6 atoms): 4 s on 16 vCPUs (AMD EPYC).", "HSE06 band edges of a bulk crystal in our DFT code (6 atoms): 7 s on 16 vCPUs (AMD EPYC).", "r²SCAN+rVV10 relaxation of a slab in our DFT code, 5 runs (72 to 168 atoms): 43 to 736 s each on 16 vCPUs (AMD EPYC, Intel Xeon).", "r²SCAN+rVV10 single point of a slab in our DFT code, 5 runs (72 to 168 atoms): 43 to 375 s each on 16 vCPUs (AMD EPYC, Intel Xeon)."]}